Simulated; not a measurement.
{"film": "amorphous InGaZnO₄ of low density (4.75 g/cm³)", "defect": "one added F", "series": "Added F atoms in amorphous InGaZnO₄ of low density (4.75 g/cm³), from site to site", "method": "Plane-wave PAW DFT in our DFT code, at the one k-point (¼, ¼, ¼) and at the film's own fixed lattice. r²SCAN found the structures, with the middle of a smooth cutoff at 330 eV in the searches and then at 540 eV. HSE06, DD-PBE0 and HISS are single points at those structures, at 510 eV. DD-PBE0 has 1/ε∞ = 0.337 of exact exchange, by the film's calculated ε∞, and HISS is a double range-separated hybrid. An even number of electrons was relaxed without spin, and then tested for a lower magnetic state in r²SCAN, but not in the hybrids. \"HSE06, relaxed\" is no single point, but has each structure converged again in HSE06. At each charge DFT relaxed starting structures about the site. Where a first round of those gave a form of the wanted sort, with an even number of electrons, a learned potential proposed more. The lowest form of that sort was taken, which needn't be the lowest in the cell. Where hops were searched, it then settled, step by step, into any lower minimum that it reaches with its charge kept, either over less than 0.2 eV or, if that minimum is no hop away, by a way no higher than its lowest hop. The film wasn't annealed about it. Only the ion F⁻ was searched, between the film's atoms or in the place of an O that it pushes out. The first starts lay within about 3.5 Å of the chosen O, and were followed wherever they relaxed to. A hop moves the defect by over 1.5 Å, or changes which anions are bonded to each other. It keeps its charge all the way, and in r²SCAN has a barrier back of at least 0.15 eV. Ways on which the charge leaves for a band weren't aimed at, and don't count. A move of under 2.5 Å counts only if the ion both loses a metal and gains one. Changing places with an O was hardly searched. A hop may only cross the void that it's in, and leaving that can take several times as much, so the lowest doesn't show how mobile it is. A hop's barrier is r²SCAN's highest saddle over the start, with no zero-point energy or correction for images. Where it has several, those within 0.1 eV of that one were tested too, and some lower ones, as where its prefactor is large. Its rate adds the waiting time over any of them that lengthens the wait by a quarter or more in some method. An untested one may still be the slowest. A rate is along that one way, and counts no time in any minimum but the start. A hop's end may fall further. A single hop may be undone, so these aren't the activation energies of diffusion. Climbing-image nudged elastic bands (NEBs) ran towards the likeliest neighbouring minima. A saddle was sought at each hump, and any that converged was relaxed down both sides, until saddles, or NEBs with no hump, joined the two ends, or a few rounds had run. The lowest hops found are given, with each sort of end in turn. Rates are from harmonic transition-state theory with quantum modes and no thermal expansion, times Skodje and Truhlar's tunnelling factor for a parabolic barrier. A prefactor is one saddle's rate divided by exp(−barrier/kT), so it includes the zero-point energy, which the barrier leaves out. Every method's rate has r²SCAN's prefactor, in which any other mode within 15 cm⁻¹ of zero counts as 15. The modes are the whole cell's, at the lower cutoff. Structures and charges are r²SCAN's. A way that was still unjoined after a few rounds of NEBs was dropped, unless those put it under every joined hop, in which case more were run. In, Ga and Zn count as bonded to O, F or N within 2.65, 2.35 and 2.5 Å, and to Cl within 0.35 more. Two anions are bonded within 2.1 Å, or 2.3 with Cl. A metal's count of O leaves out an added O₂. Its bond to O is broken or made if it passes that length by 0.15 Å on both sides.", "film's_making": "The film is modelled by 8 cubic, periodic and stoichiometric cells of 168 atoms, with no surface and no hydrogen of their own. A learned potential cooled each from a melt, at 10 K/ps from 1,900 to 700 K, in a swollen box that it then released, which left it less dense, with wider voids. r²SCAN relaxed the cells to zero pressure, though a cube keeps a shear stress of about 1 GPa, and aged them: it put a vacancy (neutral, and +2) or a proton at each O, or a hydride beside each metal atom, relaxed, undid that and relaxed again, and kept any form that was over 0.04 eV lower with no O–O or metal–metal bond. A wider search can still find lower ones. A sputtered or ALD film isn't made so, and its structure may differ.", "known_errors": "At 14 sites of seven such defects in two compositions, r²SCAN's search was repeated with about twice the starts and paths. Two, of F and Cl in an O's place, found lower starts and hadn't ended. Of the others' 14 lowest barriers, eight stayed within 0.05 eV, and six fell, by 3 to 23%, so a lower hop is often missed. Converged again in cells four times as large, in r²SCAN at the lower cutoff, 13 barriers moved by 0.06 eV (root mean square; 4% of their mean), and one of them by about 20%. Another, which moves 26 atoms, didn't converge there. At the same structures, 94 r²SCAN barriers, none of them O₂'s, differed in VASP by 0.05 eV (root mean square; 4% of their mean), and the oxide ion's by 9%. Against the RPA at the same structures, 131 barriers of F, Cl, N₂ and the oxide ion differed by 8% in r²SCAN, 4% in HSE06, 5% in DD-PBE0 and 14% in HISS (root mean squares, over their mean of 1.3 eV). These defects' prefactors weren't tested, and nor was the harmonic approximation.", "lab_check": "We know of no measured barrier or rate that is surely this defect's, so these values are unchecked.", "cell": {"atoms": "In24 Ga24 Zn24 O96", "side_Å": 13.98, "film's_density_g/cm³": 4.75}, "site": "cell 8, site 141, an O that was chosen at random, apart from its cell's others", "charges": [{"charge": "−1", "start": {"it_is": "a fluoride ion", "its_anions": [{"atom": "F", "its_metals_(and_how_many_O_each_has)": "Zn at 2.00 Å (3 O), Zn at 2.07 Å (3 O)", "Bader_charge_e": -0.81}]}, "search": "21 relaxations at neighbouring places, 26 NEBs and 38 saddles, some of which may be the same", "hops": [{"hop": "F moves to another place", "its_move_Å": 3.12, "its_metals": {"kept": "Zn", "lost": "Zn", "gained": "In"}, "saddles_on_the_way": 1, "film's_change": {"furthest_move": "F by 3.12 Å", "move_over_0.5_Å": "1 F, 4 Zn, 4 O and 1 In", "bonds_broken": "1 In–O and 1 Zn–O", "bonds_made": "1 Zn–O"}, "saddle": {"its_unstable_mode_moves_most": "F", "its_anions": [{"atom": "F", "its_metals_(and_how_many_O_each_has)": "Zn at 1.90 Å (2 O), In at 2.22 Å (5 O)", "Bader_charge_e": -0.8}], "atoms_within_3.5_Å_of_the_moving_F_xyz": "F 0.00 0.00 0.00; Zn 0.64 -1.70 -0.55; In -0.91 1.99 0.34; O -0.68 1.09 2.26; O -0.94 1.68 -1.79; O 1.67 -2.14 0.92; O -0.02 -2.23 -2.16; Zn -2.61 0.87 -1.66; O -3.16 1.42 0.13; In 1.17 1.90 2.69", "imaginary_wavenumber_cm⁻¹": 78}, "end": {"it_is": "a fluoride ion", "its_anions": [{"atom": "F", "its_metals_(and_how_many_O_each_has)": "Zn at 1.90 Å (2 O), In at 2.29 Å (5 O)", "Bader_charge_e": -0.77}]}, "end_over_the_start_eV": {"r²SCAN": 0.58, "HSE06": 0.44, "DD-PBE0": 0.55, "HISS": 0.61, "HSE06, relaxed": 0.43}, "barrier_eV": {"r²SCAN": 0.98, "HSE06": 0.78, "DD-PBE0": 0.78, "HISS": 0.76, "HSE06, relaxed": 0.79}, "barrier's_range_across_methods": {"eV": 0.22, "percent_of_their_mean": 27}, "zero-point_change_eV": 0.0, "rates": {"100 °C": {"prefactor_THz": 35.0, "log10_of_the_rate_per_second": {"r²SCAN": 0.3, "HSE06": 3.0, "DD-PBE0": 3.0, "HISS": 3.3, "HSE06, relaxed": 2.9}, "range_in_decades": 3.0}, "250 °C": {"prefactor_THz": 40.0, "log10_of_the_rate_per_second": {"r²SCAN": 4.1, "HSE06": 6.1, "DD-PBE0": 6.1, "HISS": 6.3, "HSE06, relaxed": 6.0}, "range_in_decades": 2.1}, "400 °C": {"prefactor_THz": 43.0, "log10_of_the_rate_per_second": {"r²SCAN": 6.3, "HSE06": 7.8, "DD-PBE0": 7.8, "HISS": 7.9, "HSE06, relaxed": 7.7}, "range_in_decades": 1.6}}}, {"hop": "F moves to another place", "its_move_Å": 4.55, "its_metals": {"kept": "none", "lost": "Zn2", "gained": "In2"}, "saddles_on_the_way": 2, "film's_change": {"furthest_move": "F by 4.55 Å", "move_over_0.5_Å": "1 F, 3 O, 2 Zn and 1 Ga", "bonds_broken": "1 In–O and 1 Ga–O", "bonds_made": "1 Ga–O and 2 Zn–O"}, "saddle": {"its_unstable_mode_moves_most": "F", "its_anions": [{"atom": "F", "its_metals_(and_how_many_O_each_has)": "In at 2.01 Å (4 O), Zn at 2.12 Å (4 O)", "Bader_charge_e": -0.77}], "atoms_within_3.5_Å_of_the_moving_F_xyz": "F 0.00 0.00 0.00; In 1.46 -1.38 -0.12; Zn -0.04 0.60 -2.03; O -0.98 1.99 -0.95; O 0.51 -1.31 -2.27; O 0.04 -2.81 0.24; O 2.53 -0.28 1.30; O 0.74 2.52 1.62; Ga -0.11 3.10 0.13; In -0.93 -2.77 -1.68", "imaginary_wavenumber_cm⁻¹": 45}, "end": {"it_is": "a fluoride ion", "its_anions": [{"atom": "F", "its_metals_(and_how_many_O_each_has)": "In at 2.16 Å (5 O), In at 2.25 Å (4 O)", "Bader_charge_e": -0.77}]}, "end_over_the_start_eV": {"r²SCAN": 1.31, "HSE06": 1.28, "DD-PBE0": 1.21, "HISS": 1.22, "HSE06, relaxed": 1.28}, "barrier_eV": {"r²SCAN": 1.58, "HSE06": 1.51, "DD-PBE0": 1.43, "HISS": 1.44, "HSE06, relaxed": 1.52}, "barrier's_range_across_methods": {"eV": 0.15, "percent_of_their_mean": 10}, "zero-point_change_eV": 0.06, "rates": {"100 °C": {"prefactor_THz": 0.27, "log10_of_the_rate_per_second": {"r²SCAN": -9.9, "HSE06": -9.0, "DD-PBE0": -7.9, "HISS": -8.0, "HSE06, relaxed": -9.1}, "range_in_decades": 2.0}, "250 °C": {"prefactor_THz": 0.37, "log10_of_the_rate_per_second": {"r²SCAN": -3.6, "HSE06": -3.0, "DD-PBE0": -2.2, "HISS": -2.3, "HSE06, relaxed": -3.1}, "range_in_decades": 1.4}, "400 °C": {"prefactor_THz": 0.43, "log10_of_the_rate_per_second": {"r²SCAN": -0.2, "HSE06": 0.3, "DD-PBE0": 0.9, "HISS": 0.9, "HSE06, relaxed": 0.3}, "range_in_decades": 1.1}}}], "barriers_of_the_other_hops_that_were_found,_in_r²SCAN_at_the_lower_cutoff_eV": [1.75, 1.91, 2.0, 2.49, 2.76]}], "note_on_the_runs": "A run of rough relaxations has up to four, with the time of all and the steps of the longest.", "run_times": ["rough r²SCAN relaxations of a search, in our DFT code, 6 runs (169 atoms): 144 to 1,167 s each on 4 vCPUs (AMD EPYC).", "rough r²SCAN bands, with their saddles and descents, in our DFT code, 26 runs (169 atoms): 205 to 11,188 s each on 4 vCPUs (AMD EPYC, AMD EPYC 9755, Intel Xeon).", "r²SCAN saddle search and single point, in our DFT code, 2 runs (169 atoms): 423 to 544 s each on 8 vCPUs (AMD EPYC 9755).", "single points in HSE06, DD-PBE0, HISS, with the search for lower states, in our DFT code, 4 runs (169 atoms): 43 to 56 s each on one H100.", "HSE06 saddle search and single point, in our DFT code, 2 runs (169 atoms): 43 to 48 s each on one H100.", "r²SCAN relaxation and single point, in our DFT code, 2 runs (169 atoms): 323 to 339 s each on 8 vCPUs (AMD EPYC 9755).", "HSE06 relaxation and single point, in our DFT code, 2 runs (169 atoms): 23 to 25 s each on one H100.", "the whole cell's rough r²SCAN force constants, by finite differences, in our DFT code, 3 runs (169 atoms): 262 to 358 s each on one H100."]}